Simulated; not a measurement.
{"reaction": "Sc(N(CH3)2)3 + HCOOH → Sc(N(CH3)2)2(HCOO) + HN(CH3)2", "what": "Protolysis in the gas: the HCOO of HCOOH takes the place of N(CH3)2 on Sc, and that leaves with its H.", "abbreviations": {"HCOO": "formate"}, "about": "One reaction of two uncharged molecules in the gas. The first is a precursor for atomic layer or chemical vapour deposition, a fragment of one or the product of its earlier exchanges, and the other a co-reactant, etchant, by-product or radical that it may meet. Such reactions run where doses overlap, and are only analogues of those on a surface. The reaction was listed by rule, so the same pair may react faster in another way, and its molecules may never have been made. Each is taken as a monomer, though some, such as BH3 and many of Al's, dimerise. Formulas show which atoms are joined, and no multiple bonds.", "method": {"program": "PySCF 2.15.1, in Gaussian basis sets with density fitting. Elements beyond Kr have scalar-relativistic core potentials, and lighter ones no relativity.", "search": "The learned potential OrbMol-v2 searched each molecule's shapes, conformers and spins. It sought the path from random guesses with the bonds half made, and by drawing the free molecules together, and followed each saddle down on both sides. Isomers of one complex are taken to interconvert freely.", "structures": "The lowest few forms of each molecule and the lowest path's saddles were relaxed in ωB97X-D3(BJ), in def2-TZVP with def2-SVP on C and H. So were that path's intermediates, and the reactants' complex and the deepest one where the potential binds them by over 34 kJ/mol, in one whole spin. That functional also gave the harmonic vibrations (by finite differences), the dipoles, the Mayer bond orders and the Hirshfeld charges, whose free atoms are spherical, spin-restricted Hartree–Fock ones.", "energies": "Single points on those structures in def2-TZVPD, with no counterpoise correction. ωB97M-V is the main method, and each molecule has the spin that is lowest in it. Open shells are unrestricted, and so is a singlet saddle, pair's complex or molecule with a partly filled d shell, where ωB97X-D3(BJ) finds that lower. Those states were tested for stability only in that functional, from which the others start. The d⁰ molecules of Cr, Ru and Os were tested too, unless a doubt says otherwise, but are taken as open shells only where all four functionals prefer that by 8 kJ/mol or more, since exact exchange favours it. Other singlet molecules are restricted and untested. r²SCAN has no exact exchange, and usually puts barriers too low. Spin–orbit coupling is left out, but for the levels of free O, OH and halogen atoms, which are from separate first-order PBE0 runs in our DFT code.", "thermal_terms": "Ideal gases at 1 bar, of rigid rotors with unscaled harmonic vibrations, each in one conformer. The entropy of modes under about 100 cm⁻¹ is damped by Grimme's formula. All the methods share these terms.", "rates": "Transition-state theory from the free reactants over each saddle, with Eckart's tunnelling. That is in series with their meeting, as hard spheres 5 Å across, and with the products' parting, by detailed balance with such a meeting (or for a single product, with its falling apart at kT/h). They're forward rates, in the limit of high pressure, with any complex in a steady state. An error of 10 kJ/mol changes one eightfold at 300 °C. The shared entropies' error can be tenfold too, and isn't in the spread."}, "known_errors": ["Against measurements on small molecules, ωB97M-V missed three of our five marks. Its reaction enthalpies are off by 7 kJ/mol on average (8%) in 27 cases with no transition metal, which passed, and by 20 (24%) in 14 with one, which missed. Its 16 rates of abstraction are off threefold on average, which passed. Its 12 other rates are off twentyfold, and their changes between like cases by 106%, which missed. The worst are its only two of transition metals: Ti(NMe2)4 with NH3 is ten million times too slow, for no known reason, and Fe(CO)4 with H2, which changes spin, 20,000 times too fast. Its 20 activation energies are off by 7 kJ/mol (42%), which missed. In that order CCSD(T), which lacks that Ti case, is off by 6%, 16%, elevenfold, eightfold and 21%. Four more cases have no calculated rate. Nearly all the rates are of silanes and germanes, and none is of Mo, W, Ru, Rh or Ir, nor of an exchange between centres, a silylation, an addition to an oxo or a transfer of O.", "In 47 random cases with a rate, most of them small, a separate search from other random starts gave one over ten times higher in 1 (2%), by 300,000 times, and over ten times lower in 2.", "DFT refines only the potential's lowest saddle for a stage, unless that fails. "], "molecules": {"Sc(N(CH3)2)3": {"spin": "singlet", "reacting_bonds": ["Sc–N 2.00 Å, order 0.88"], "charges_e": ["Sc +0.68"], "dipole_D": 0.02, "symmetry_number": 6}, "HCOOH": {"spin": "singlet", "reacting_bonds": ["H–O 0.97 Å, order 0.95"], "dipole_D": 1.52, "symmetry_number": 1}, "Sc(N(CH3)2)2(HCOO)": {"spin": "singlet", "reacting_bonds": ["Sc–O 2.18 Å, order 0.48; summed over that group's 2 donor atoms, 0.96"], "charges_e": ["Sc +0.65"], "dipole_D": 0.05, "symmetry_number": 2}, "HN(CH3)2": {"spin": "singlet", "reacting_bonds": ["H–N 1.01 Å, order 0.98"], "dipole_D": 1.07, "symmetry_number": 1}}, "reaction_enthalpy_at_298_K_kJ_mol": {"ωB97M-V": -163.0, "PW6B95-D3(BJ)": -161.8, "PBE0-D3(BJ)": -156.7, "r²SCAN-D4": -163.0, "range": "6.3 kJ/mol, 4% of their mean size", "signs": "agree"}, "of_which_zero_point_kJ_mol": 3.8, "reaction_entropy_at_298_K_J_mol_K": 0.6, "ωB97M-V_reaction_free_energy_at_1_bar_kJ_mol": {"100 °C": -163.5, "200 °C": -163.8, "300 °C": -164.2, "400 °C": -164.6}, "paths": [{"whole_spin": "singlet", "tries": 88, "path": "The lowest found. A lower one may exist.", "stages": [{"no_barrier": "On the potential the free reactants can fall together into the products' complex with no barrier. ωB97X-D3(BJ) single points at 21 places on that approach, from +4 to -292 kJ/mol over those molecules in their lowest spins, show none over 4 kJ/mol, though one between two of them wouldn't show, and that functional and basis tend to bind more than ωB97M-V does."}], "lowest_complexes_found": [{"what": "the products' complex", "enthalpy_over_the_free_reactants_at_298_K_kJ_mol": {"ωB97M-V": -271.6, "PW6B95-D3(BJ)": -264.7, "PBE0-D3(BJ)": -261.5, "r²SCAN-D4": -269.7, "range": "10.1 kJ/mol, 4% of their mean size", "signs": "agree"}, "entropy_at_298_K_J_mol_K": -164.1, "parting": ["Sc–N 2.31 Å, order 0.35", "H–O 4.42 Å, order 0.00"], "forming": ["Sc–O 2.22 Å, order 0.43; summed over that group's 2 donor atoms, 0.91", "H–N 1.02 Å, order 0.94"], "charge_on_the_first_reactants_atoms_e": 0.17}, {"what": "the reactants' complex", "enthalpy_over_the_free_reactants_at_298_K_kJ_mol": {"ωB97M-V": -62.8, "PW6B95-D3(BJ)": -58.3, "PBE0-D3(BJ)": -58.5, "r²SCAN-D4": -63.3, "range": "5.0 kJ/mol, 8% of their mean size", "signs": "agree"}, "entropy_at_298_K_J_mol_K": -147.0, "parting": ["Sc–N 2.00 Å, order 0.88", "H–O 0.97 Å, order 0.94"], "forming": ["Sc–O 2.30 Å, order 0.14", "H–N 3.64 Å, order 0.00"], "charge_on_the_first_reactants_atoms_e": -0.21}]}], "rates": {"no_saddle": "The methods enter only by the reaction's free energy, so their agreement says nothing of the rate's error.", "°C": [100, 200, 300, 400], "log10_rate_constant_cm3_per_molecule_and_s": {"hard spheres": [-9.4, -9.4, -9.3, -9.3]}, "ωB97M-V_log10_chance_per_collision": [0.0, 0.0, 0.0, 0.0], "ωB97M-V_limited_at_300_°C_by": "the reactants' meeting, so this is only a ceiling, and the need to line up can make the real rate far lower"}, "run_times": ["search over shapes, conformers and spins, with the learned potential OrbMol-v2 (28 atoms): 89 s on 16 vCPUs (AMD EPYC).", "ωB97X-D3(BJ) relaxations and vibrations, and single points in four functionals, in PySCF, 2 runs (23 to 28 atoms): 1,574 to 1,801 s each on 16 vCPUs (AMD EPYC).", "search over shapes, conformers and spins, with the learned potential OrbMol-v2, 3 runs (5 to 23 atoms): 21 to 99 s each on 4 vCPUs (AMD EPYC).", "ωB97X-D3(BJ) relaxations and vibrations, and single points in four functionals, in PySCF, 2 runs (5 to 10 atoms): 63 to 95 s each on 4 vCPUs (AMD EPYC).", "search for a reaction's path, with the learned potential OrbMol-v2 (33 atoms): 1,944 s on 16 vCPUs (AMD EPYC).", "ωB97X-D3(BJ) single points along a path, in PySCF (33 atoms): 946 s on 16 vCPUs (Intel Xeon).", "ωB97X-D3(BJ) relaxation of a complex, its vibrations, and single points in four functionals, in PySCF, 2 runs (33 atoms): 7,689 to 7,745 s each on 16 vCPUs (AMD EPYC, Intel Xeon)."]}